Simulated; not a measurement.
{"material": "C2/c Ta₂O₅(111) on I4₁/a CaZnF₄(112)", "family": "junctions of semiconductors and insulators", "design": {"substrate": "CaZnF4", "film": "Ta2O5", "fit": 1}, "method": "One abrupt interface between two stoichiometric slabs in vacuum, at 0 K, with the film strained to the substrate. Indices are on the axes of each space group's standard setting. Each crystal was relaxed beforehand in r²SCAN+rVV10 in VASP. The learned potential PET-MAD ranked its faces and endings, and with D3 chose the arrangement, and but for magnetic metals and some other magnets set the film's thinning and inner displacements and each slab's far face, which DFT holds as they are. r²SCAN+rVV10 in our DFT code (PAW, 480 eV, dipole correction) relaxed up to 6 Å on each side of the interface, and the same atoms of each slab alone, for up to three pairs of endings. The values are those of the pair with the highest work of separation less the cost of its two cuts, which is the potential's less what the bare slabs gain in DFT. Band edges are those of the unstrained bulk crystals in HSE06, plus any spin–orbit shift from r²SCAN in VASP, lined up by the atoms' potentials in each slab's middle, and followed to the interface along any field there.", "check_against_measurements": {"summary": "The valence offsets were compared with published measurements on 103 pairs, whatever face was measured, and the conduction offsets on 40, many of them derived from measured gaps. They were 0.91 and 0.93 eV off (root mean square). Half of the valence offsets were within 0.38 eV, but 19 missed by over 1 eV, and the worst by 3.9 eV. Sorted afterwards, those with a face that is said to be made neutral by a partly filled plane, or with a warning of a field, did no better than predicting no change, and those with a gap of over 6 eV were about 1.2 eV off. The work and the dipole are unchecked. About a fifth of the library was added after this comparison: most of its magnets, ordered alloys and semimetals, every crystal of over 24 atoms, and those with Pr, Nd or a noble gas.", "properties": {"valence offset": {"bar": "missed, with a mean error in a change of 0.92 eV, against a bar of 0.35 and 1.76 for predicting no change", "least_change_taken_as_resolved": "0.95 eV"}, "conduction offset": {"bar": "missed, with a mean error in a change of 0.70 eV, against a bar of 0.35 and 1.42 for predicting no change", "least_change_taken_as_resolved": "0.95 eV"}}}, "known_limit": "Our DFT code often warns that a k-mesh, which is shifted off Γ, lacks the crystal's symmetry. For 107 bulk crystals with that warning, the HSE06 gaps were within 0.1 eV of VASP's. Its effect on the slabs is untested.", "warnings": ["This is the B form of Ta₂O₅, which is made under pressure, and not the form of usual films.", "Nothing tests how far the two crystals would react in time, or whether this interface could be grown. Other faces, endings or oxygen contents can give very different values."], "caution": "Some of these results are doubtful; see the notes after them.", "substrate": {"formula": "CaZnF4", "space_group": "I4_1/a", "lattice_lengths_A": [5.239, 5.239, 10.921], "face": "(112)", "cells_in_the_ending": 1, "outer_planes_before_relaxing": "F, F₂ at 0.4 Å, F at 0.8 Å, Ca₂Zn₂ at 1.2 Å", "on_the_relaxed_bare_face": "each element's outermost atom lies at a depth of 0.0 Å for F, 1.1 Å for Ca and 1.2 Å for Zn", "hse06_gap_eV": 7.82, "r2scan_rvv10_gap_without_spin_orbit_coupling_eV": 6.02, "spin_orbit_coupling_included": true, "bare_ionisation_energy_eV": 10.42, "bare_electron_affinity_eV": 2.6}, "film": {"formula": "Ta2O5", "space_group": "C2/c", "lattice_lengths_A": [12.798, 4.838, 5.511], "face": "(111)", "cells_in_the_ending": 1, "outer_planes_before_relaxing": "O₂, Ta₂O₂ at 0.8 Å, O₂ at 1.3 Å, Ta₂O₂ at 1.9 Å", "on_the_relaxed_bare_face": "each element's outermost atom lies at a depth of 0.0 Å for O and 0.9 Å for Ta", "note": "The lattice lengths are the unstrained crystal's, and the bare levels the strained film's.", "hse06_gap_eV": 4.69, "r2scan_rvv10_gap_without_spin_orbit_coupling_eV": 3.68, "spin_orbit_coupling_included": true, "bare_ionisation_energy_eV": 8.4, "bare_electron_affinity_eV": 3.71}, "fit": "1 cell of Ta₂O₅(111) on 1 of CaZnF₄(112), with [1-10] along [11-1], in 48.9 Å² and 156 atoms; the film is strained by +2.6% and −4.8% in the plane and +0.8% along its normal", "values": {"valence_offset_eV": 2.58, "conduction_offset_eV": -0.56, "work_of_separation_J_per_m2": 1.2, "shortest_distance_across_A": 2.01, "interface_dipole_eV": 0.56, "alignment": "straddling (type I), with the lower conduction edge in Ta₂O₅ and the higher valence edge in Ta₂O₅"}, "standard_errors": {}, "definitions": {"valence_offset_eV": "The film's valence edge less the substrate's.", "conduction_offset_eV": "The film's conduction edge less the substrate's.", "work_of_separation_J_per_m2": "The energy to part the interface into two relaxed slabs, with the film still strained.", "shortest_distance_across_A": "The shortest distance between an atom of the substrate and one of the film.", "interface_dipole_eV": "How far joining raises the film's levels against the substrate's, from where a common vacuum level puts them."}, "search": ["the learned potential PET-MAD, with D3's dispersion, relaxed 32 placings, and has a work of separation of 1.17 J/m² for this one", "CaZnF₄ ends, before relaxing and in one cell of its face, in F, F₂ at 0.4 Å, F at 0.8 Å, Ca₂Zn₂ at 1.2 Å", "Ta₂O₅ ends, before relaxing and in one cell of its face, in O₂, Ta₂O₂ at 0.8 Å, O₂ at 1.3 Å, Ta₂O₂ at 1.9 Å"], "other_endings": [], "bonding": "shortest distance across 2.01 Å (Ta–F, the film's atom first); contacts within 1.17 times their covalent radii and 0.7 Å of both atoms' shortest: Ta–F 6.1 per nm² at 2.01–2.13 Å, O–Zn 2.0 per nm² at 2.05 Å, O–Ca 6.1 per nm² at 2.45–2.57 Å", "structure": {"cell_A": [[6.599, 0.0, 0.0], [0.0, 7.41, 0.0], [0.0, 0.0, 51.2]], "symbols": "F F F F Ca Ca Zn Zn F F F F F F F F Ca Ca Zn Zn F F F F F F F F Ca Ca Zn Zn F F F F F F F F Ca Ca Zn Zn F F F F F F F F Ca Ca Zn Zn F F F F F F F F Ca Ca Zn Zn F F F F O O O Ta O Ta O O Ta O Ta O O O O O O Ta O Ta O O Ta O Ta O O O O O O Ta O Ta O O Ta O Ta O O O O O O Ta O Ta O O Ta O Ta O O O O O O Ta O Ta O O Ta O Ta O O O O O O Ta O Ta O O Ta O Ta O O O", "substrate_atoms": 72, "positions_from_the_learned_potential_A": [[4.36, 2.46, 6.6], [0.54, 7.21, 7.37], [4.39, 5.48, 7.05], [0.6, 4.02, 7.36], [6.09, 1.92, 7.78], [3.01, 3.8, 7.72], [6.12, 5.58, 7.79], [2.54, 0.09, 8.27], [1.88, 1.85, 8.08], [4.43, 0.43, 8.62], [2.3, 5.7, 8.77], [4.92, 3.53, 9.02], [6.23, 5.89, 9.73], [2.41, 3.48, 10.21], [6.48, 1.53, 10.04], [2.49, 0.29, 10.48], [1.56, 5.53, 10.93], [4.9, 0.02, 10.86], [1.51, 1.95, 10.92], [4.79, 3.73, 10.92], [3.91, 5.4, 11.29], [0.01, 3.92, 11.66], [4.28, 2.05, 11.73], [0.27, 7.13, 12.07], [1.67, 2.13, 12.82], [4.33, 7.19, 13.19], [1.92, 5.28, 13.19], [4.64, 3.93, 13.65], [3.66, 1.85, 13.98], [0.36, 3.7, 13.98], [3.66, 5.56, 13.98], [0.36, -0.0, 13.98], [5.97, 1.63, 14.31], [2.1, 0.28, 14.77], [6.29, 5.78, 14.77], [2.35, 3.43, 15.14], [3.75, 5.84, 15.89], [6.41, 3.48, 16.26], [4.0, 1.57, 16.26], [0.12, 0.22, 16.72], [5.74, 5.56, 17.05], [2.44, -0.0, 17.05], [5.74, 1.85, 17.05], [2.44, 3.7, 17.05], [1.46, 5.33, 17.38], [4.18, 3.98, 17.83], [1.77, 2.08, 17.84], [4.43, 7.13, 18.2], [5.83, 2.13, 18.95], [1.85, 7.2, 19.36], [6.19, 5.26, 19.45], [2.23, 3.86, 19.76], [1.15, 1.87, 20.06], [4.57, 3.79, 20.15], [1.39, 5.55, 20.26], [4.53, 7.37, 20.08], [3.62, 1.63, 20.58], [6.21, 0.24, 20.92], [3.64, 5.87, 20.86], [6.35, 3.15, 21.56], [1.5, 5.1, 22.16], [3.9, 3.63, 22.32], [1.55, 1.33, 22.16], [4.17, 0.35, 23.21], [3.45, 5.5, 23.51], [6.38, 0.38, 23.18], [3.26, 1.9, 22.7], [0.06, 4.16, 23.3], [5.61, 5.69, 22.85], [2.59, 2.67, 24.37], [0.05, 2.36, 24.33], [1.64, 6.93, 23.96], [3.94, 5.82, 44.6], [6.11, 7.16, 44.12], [5.82, 3.84, 43.85], [3.96, 4.22, 43.66], [2.02, 4.04, 43.69], [4.17, 0.22, 43.68], [3.89, 1.98, 44.14], [0.76, 1.77, 42.86], [0.61, 3.58, 42.57], [2.4, 7.14, 42.97], [0.56, 7.3, 42.57], [5.05, 0.44, 42.05], [4.1, 4.86, 41.95], [0.08, 5.5, 41.76], [5.73, 3.01, 41.05], [1.72, 3.59, 40.9], [0.55, 0.6, 40.54], [5.2, 1.33, 40.22], [3.3, 1.33, 40.2], [5.26, 4.99, 40.26], [5.0, 6.72, 39.77], [2.24, 6.04, 39.64], [2.0, 0.38, 39.18], [3.93, 4.07, 39.23], [2.03, 4.08, 39.17], [0.08, 4.74, 38.9], [5.53, 1.82, 38.49], [1.51, 2.36, 38.34], [0.6, 7.3, 37.72], [3.16, 0.43, 37.57], [2.02, 4.92, 37.16], [0.09, 5.58, 36.9], [4.79, 5.59, 36.89], [0.1, 1.88, 36.89], [6.47, 3.62, 36.43], [3.71, 2.91, 36.3], [3.48, 4.65, 35.85], [5.39, 0.94, 35.85], [3.49, 0.94, 35.83], [1.56, 1.61, 35.57], [0.41, 6.1, 35.16], [2.98, 6.63, 35.02], [2.07, 4.17, 34.39], [4.64, 4.7, 34.25], [3.49, 1.79, 33.83], [1.56, 2.45, 33.57], [6.26, 2.45, 33.56], [1.57, 6.15, 33.56], [1.34, 0.49, 33.11], [5.18, 7.18, 32.97], [4.96, 1.52, 32.52], [0.26, 5.21, 32.52], [4.96, 5.22, 32.5], [3.03, 5.88, 32.24], [1.88, 2.96, 31.83], [4.45, 3.5, 31.69], [3.54, 1.04, 31.06], [6.11, 1.57, 30.92], [4.96, 6.06, 30.51], [3.04, 6.73, 30.2], [1.14, 6.76, 30.21], [3.05, 3.01, 30.2], [2.83, 4.77, 29.78], [0.05, 4.04, 29.66], [6.42, 5.79, 29.21], [1.72, 2.08, 29.19], [6.41, 2.08, 29.2], [4.51, 2.73, 28.93], [3.4, 7.26, 28.48], [5.97, 0.37, 28.34], [5.07, 5.33, 27.71], [1.06, 5.79, 27.65], [6.48, 2.99, 27.16], [4.6, 3.64, 26.76], [2.68, 3.59, 26.97], [4.57, 7.31, 26.85], [4.39, 1.65, 26.38], [1.52, 0.97, 26.23], [1.36, 2.79, 25.95], [3.24, 6.37, 25.85], [1.26, 6.4, 25.95], [6.02, 6.93, 25.58], [4.78, 4.18, 25.08], [1.05, 4.65, 25.04]], "relaxed_positions_A": [[4.36, 2.46, 6.6], [0.54, 7.21, 7.37], [4.39, 5.48, 7.05], [0.6, 4.02, 7.36], [6.09, 1.92, 7.78], [3.01, 3.8, 7.72], [6.12, 5.58, 7.79], [2.54, 0.09, 8.27], [1.88, 1.85, 8.08], [4.43, 0.43, 8.62], [2.3, 5.7, 8.77], [4.92, 3.53, 9.02], [6.23, 5.89, 9.73], [2.41, 3.48, 10.21], [6.48, 1.53, 10.04], [2.49, 0.29, 10.48], [1.56, 5.53, 10.93], [4.9, 0.02, 10.86], [1.51, 1.95, 10.92], [4.79, 3.73, 10.92], [3.91, 5.4, 11.29], [0.01, 3.92, 11.66], [4.28, 2.05, 11.73], [0.27, 7.13, 12.07], [1.67, 2.13, 12.82], [4.33, 7.19, 13.19], [1.92, 5.28, 13.19], [4.64, 3.93, 13.65], [3.66, 1.85, 13.98], [0.36, 3.7, 13.98], [3.66, 5.56, 13.98], [0.36, 0.0, 13.98], [5.97, 1.63, 14.31], [2.1, 0.28, 14.77], [6.29, 5.78, 14.77], [2.35, 3.43, 15.14], [3.75, 5.84, 15.89], [6.41, 3.48, 16.26], [4.0, 1.57, 16.26], [0.12, 0.22, 16.72], [5.74, 5.56, 17.05], [2.44, 0.0, 17.05], [5.74, 1.85, 17.05], [2.44, 3.7, 17.05], [1.46, 5.33, 17.38], [4.18, 3.98, 17.83], [1.77, 2.08, 17.84], [4.43, 7.13, 18.2], [5.83, 2.13, 18.95], [1.83, 7.2, 19.34], [6.19, 5.25, 19.43], [2.21, 3.87, 19.73], [1.15, 1.88, 20.07], [4.56, 3.79, 20.15], [1.38, 5.56, 20.26], [4.52, 7.38, 20.09], [3.61, 1.64, 20.55], [6.21, 0.24, 20.9], [3.64, 5.86, 20.82], [6.33, 3.14, 21.56], [1.48, 5.09, 22.15], [3.87, 3.62, 22.3], [1.54, 1.31, 22.15], [4.16, 0.33, 23.15], [3.44, 5.48, 23.51], [6.38, 0.36, 23.17], [3.25, 1.89, 22.69], [0.03, 4.15, 23.32], [5.59, 5.68, 22.82], [2.6, 2.67, 24.36], [0.07, 2.33, 24.32], [1.65, 6.93, 23.94], [3.96, 5.83, 44.59], [6.13, 7.17, 44.11], [5.84, 3.84, 43.83], [3.98, 4.23, 43.65], [2.04, 4.04, 43.68], [4.19, 0.23, 43.67], [3.9, 1.99, 44.13], [0.78, 1.77, 42.85], [0.63, 3.59, 42.56], [2.42, 7.14, 42.95], [0.58, 7.31, 42.56], [5.07, 0.44, 42.04], [4.12, 4.86, 41.94], [0.1, 5.5, 41.75], [5.75, 3.01, 41.03], [1.74, 3.59, 40.89], [0.56, 0.61, 40.53], [5.22, 1.34, 40.2], [3.32, 1.34, 40.19], [5.28, 5.0, 40.24], [5.02, 6.72, 39.76], [2.26, 6.05, 39.63], [2.02, 0.38, 39.17], [3.95, 4.08, 39.22], [2.05, 4.09, 39.16], [0.1, 4.74, 38.89], [5.55, 1.82, 38.48], [1.52, 2.36, 38.33], [0.62, 7.31, 37.71], [3.18, 0.43, 37.56], [2.04, 4.93, 37.15], [0.11, 5.59, 36.89], [4.81, 5.59, 36.88], [0.12, 1.88, 36.88], [6.48, 3.62, 36.42], [3.73, 2.91, 36.29], [3.5, 4.66, 35.83], [5.4, 0.94, 35.83], [3.51, 0.95, 35.82], [1.58, 1.61, 35.56], [0.43, 6.1, 35.15], [3.0, 6.64, 35.0], [2.09, 4.17, 34.38], [4.66, 4.71, 34.23], [3.51, 1.79, 33.82], [1.58, 2.46, 33.56], [6.28, 2.46, 33.55], [1.59, 6.16, 33.55], [1.36, 0.49, 33.09], [5.2, 7.19, 32.96], [4.98, 1.52, 32.5], [0.28, 5.22, 32.51], [4.98, 5.23, 32.49], [3.05, 5.89, 32.23], [1.9, 2.97, 31.82], [4.47, 3.5, 31.67], [3.56, 1.04, 31.05], [6.13, 1.58, 30.9], [4.98, 6.07, 30.49], [3.05, 6.74, 30.21], [1.16, 6.77, 30.21], [3.06, 3.01, 30.2], [2.84, 4.78, 29.78], [0.08, 4.05, 29.64], [6.44, 5.79, 29.2], [1.74, 2.08, 29.17], [6.43, 2.08, 29.19], [4.54, 2.73, 28.92], [3.41, 7.25, 28.47], [5.98, 0.37, 28.32], [5.09, 5.32, 27.69], [1.08, 5.8, 27.64], [6.5, 2.99, 27.15], [4.62, 3.64, 26.75], [2.7, 3.59, 26.96], [4.58, 7.3, 26.85], [4.4, 1.65, 26.37], [1.55, 0.97, 26.2], [1.37, 2.79, 25.94], [3.26, 6.36, 25.82], [1.28, 6.4, 25.93], [6.03, 6.92, 25.57], [4.8, 4.16, 25.06], [1.08, 4.64, 25.01]], "largest_force_eV_per_A": 0.048}, "notes_on_the_results": {"warnings": ["The joined cell has rearranged, moving an atom of F in CaZnF₄ by 1.6 Å, and another search could end elsewhere.", "Alone, the slab of Ta₂O₅ has rearranged, moving an atom of O by 1.2 Å. Its bare levels are that slab's, and the work is measured against it."]}, "run_times": ["structure search with the learned potential PET-MAD and D3 (156 atoms): 390 s on 16 vCPUs (AMD EPYC).", "r²SCAN+rVV10 potentials and edges of a bulk crystal in our DFT code, 2 runs (12 to 14 atoms): 9 s each on 16 vCPUs (AMD EPYC, Intel Xeon).", "HSE06 band edges of a bulk crystal in our DFT code, 2 runs (12 to 14 atoms): 10 to 11 s each on 16 vCPUs (AMD EPYC).", "r²SCAN+rVV10 relaxation of a slab in our DFT code, 3 runs (72 to 156 atoms): 193 to 324 s each on 16 vCPUs (Intel Xeon).", "r²SCAN+rVV10 single point of a slab in our DFT code, 3 runs (72 to 156 atoms): 103 to 321 s each on 16 vCPUs (Intel Xeon)."]}